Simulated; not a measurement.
{"series": "Pairs of an interstitial H with a defect on a site of Ga in β-Ga2O3, at the charge -1", "what_changes": "the partner", "about": "These values are gathered from the members' own records, and the series may have further members that aren't given here. A pair of members is compared in the methods that have both. The methods disagree on it if two put it in opposite orders, each by more than any stated margin, and it's otherwise too close to tell if one is within that margin. Signs are counted likewise. A percentage is null where the mean size is within the margin. Agreement between methods doesn't show that they're right.", "quantities": [{"quantity": "the relaxation volume with the Fermi level tied to the valence band's edge, in Å³", "methods_and_checks": ["Plane-wave PAW DFT, from supercells' stresses, with each method on its own lattice. Against measurements, and as a share of their mean size, HSE06 missed the volumes of 12 dopants in Si, Ge, GaAs and diamond by 20% on average, the pressure shifts of 16 levels in Si, Ge, GaAs and InP by 19%, and the traceless dipoles of 6 defects in Si and diamond by 26%, with every clear sign right. Most of those levels' shifts are largely the band's own. No other host was checked, and so no oxide or nitride."], "members": [{"member": "Li on a site of Ga", "HSE06": 1.6, "DD-r²SCAN": 1.5, "r²SCAN": 1.7}, {"member": "a vacancy of Ga", "HSE06": -2.6, "DD-r²SCAN": -2.9, "r²SCAN": -3.0}], "agreement": {"margin": 0.7, "all methods": {"on_each_member's_sign": {"agree": 2, "disagree": 0}, "on_each_pair's_order": {"agree": 1, "disagree": 0}}, "DD-r²SCAN against HSE06": {"on_each_member's_sign": {"agree": 2, "disagree": 0}, "on_each_pair's_order": {"agree": 1, "disagree": 0}, "mean_difference": -0.2, "mean_absolute_difference_as_percent_of_the_mean_size": 9.5, "mean_absolute_difference_in_changes_between_members_as_percent_of_their_mean_size": 4.8}, "r²SCAN against HSE06": {"on_each_member's_sign": {"agree": 2, "disagree": 0}, "on_each_pair's_order": {"agree": 1, "disagree": 0}, "mean_difference": -0.15, "mean_absolute_difference_as_percent_of_the_mean_size": 11.9, "mean_absolute_difference_in_changes_between_members_as_percent_of_their_mean_size": 11.9}}}]}